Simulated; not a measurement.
{"series": "Adsorption of HF on the Cl-ended (100) faces of Si and Ge, beyond DFT", "what_changes": "the share of Ge", "about": "These values are gathered from the members' own records, and the series may have further members that aren't given here. A pair of members is compared in the methods that have both. The methods disagree on it if two put it in opposite orders, each by more than any stated margin, and it's otherwise too close to tell if one is within that margin. Signs are counted likewise. A percentage is null where the mean size is within the margin. Agreement between methods doesn't show that they're right.", "quantities": [{"quantity": "adsorption energy, in eV", "methods_and_checks": ["Plane-wave PAW DFT, with one adsorbate in a periodic slab's cell. A learned potential proposed the poses, r²SCAN+rVV10 relaxed the best, and the other functionals took its lowest structure, which they relaxed again on metals and left as it was elsewhere, so another form may be lower in them. Each value is for the lowest structure found in which the adsorbate stays whole, counted from the clean slab and the free adsorbate, and is negative for binding. A member that reacted in every start, or in effect in its lowest structure, is missing. Reactions weren't searched for and no barrier was calculated, so a member with no remark on a lower product may be only metastable too. Members can also differ in their cell, as each one's coverage shows, and unlike surfaces in their slab's thickness and in how fully they're ended. The methods beyond DFT are single points on r²SCAN+rVV10's structures. The RPA takes the whole slab and PBEsol's orbitals, and rSE adds renormalised single excitations. A CCSD(T)-corrected value is RPA+rSE's on the slab, or failing that r²SCAN+rVV10's, plus CCSD(T)'s difference from it on a capped cluster."], "members": [{"member": "Si(100)-(2×1), with one Cl on each dimer atom", "note": "0.8 per nm²; hydrogen-bonded, reaching below the outermost atoms; in r²SCAN+rVV10 its class is unchecked against measurements; in CCSD(T) its class is unchecked against measurements", "CCSD(T)-corrected": -0.18, "RPA+rSE": -0.28, "RPA": -0.1, "r²SCAN+rVV10": -0.3, "rev-vdW-DF2": -0.21, "RPBE-D3": -0.07, "HSE06-D3": -0.17, "ωB97M-V": -0.3}, {"member": "Si₀.₅Ge₀.₅(100)-(2×1), with one Cl on each dimer atom", "note": "0.8 per nm²; hydrogen-bonded, reaching below the outermost atoms; in r²SCAN+rVV10 its class is unchecked against measurements; in RPA+rSE its class is unchecked against measurements; a value beyond DFT has a doubt", "RPA+rSE": -0.39, "RPA": -0.21, "r²SCAN+rVV10": -0.41, "rev-vdW-DF2": -0.32, "RPBE-D3": -0.19, "HSE06-D3": -0.28, "ωB97M-V": -0.4}, {"member": "Ge(100)-(2×1), with one Cl on each dimer atom", "note": "0.8 per nm²; hydrogen-bonded, reaching below the outermost atoms; in r²SCAN+rVV10 its class is unchecked against measurements; in RPA+rSE its class is unchecked against measurements", "RPA+rSE": -0.42, "RPA": -0.26, "r²SCAN+rVV10": -0.45, "rev-vdW-DF2": -0.34, "RPBE-D3": -0.23, "HSE06-D3": -0.32, "ωB97M-V": -0.44}], "agreement": {"margin": 0.05, "all methods": {"on_each_member's_sign": {"agree": 3, "disagree": 0}, "on_each_pair's_order": {"agree": 2, "disagree": 0, "too_close_to_tell": 1}}, "RPA against RPA+rSE": {"on_each_member's_sign": {"agree": 3, "disagree": 0}, "on_each_pair's_order": {"agree": 2, "disagree": 0, "too_close_to_tell": 1}, "mean_difference": 0.173, "mean_absolute_difference_as_percent_of_the_mean_size": 47.7, "mean_absolute_difference_in_changes_between_members_as_percent_of_their_mean_size": 14.3}, "r²SCAN+rVV10 against RPA+rSE": {"on_each_member's_sign": {"agree": 3, "disagree": 0}, "on_each_pair's_order": {"agree": 2, "disagree": 0, "too_close_to_tell": 1}, "mean_difference": -0.0233, "mean_absolute_difference_as_percent_of_the_mean_size": 6.4, "mean_absolute_difference_in_changes_between_members_as_percent_of_their_mean_size": 7.1}, "rev-vdW-DF2 against RPA+rSE": {"on_each_member's_sign": {"agree": 3, "disagree": 0}, "on_each_pair's_order": {"agree": 2, "disagree": 0, "too_close_to_tell": 1}, "mean_difference": 0.0733, "mean_absolute_difference_as_percent_of_the_mean_size": 20.2, "mean_absolute_difference_in_changes_between_members_as_percent_of_their_mean_size": 7.1}, "RPBE-D3 against RPA+rSE": {"on_each_member's_sign": {"agree": 3, "disagree": 0}, "on_each_pair's_order": {"agree": 2, "disagree": 0, "too_close_to_tell": 1}, "mean_difference": 0.2, "mean_absolute_difference_as_percent_of_the_mean_size": 55.0, "mean_absolute_difference_in_changes_between_members_as_percent_of_their_mean_size": 14.3}, "HSE06-D3 against RPA+rSE": {"on_each_member's_sign": {"agree": 3, "disagree": 0}, "on_each_pair's_order": {"agree": 2, "disagree": 0, "too_close_to_tell": 1}, "mean_difference": 0.107, "mean_absolute_difference_as_percent_of_the_mean_size": 29.4, "mean_absolute_difference_in_changes_between_members_as_percent_of_their_mean_size": 7.1}, "ωB97M-V against RPA+rSE": {"on_each_member's_sign": {"agree": 3, "disagree": 0}, "on_each_pair's_order": {"agree": 2, "disagree": 0, "too_close_to_tell": 1}, "mean_difference": -0.0167, "mean_absolute_difference_as_percent_of_the_mean_size": 4.6, "mean_absolute_difference_in_changes_between_members_as_percent_of_their_mean_size": 7.1}}}]}